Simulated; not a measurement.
{"formula": "Y7Rh6Sn23", "space_group": "P-3m1", "property": "electric field gradients and quadrupole couplings", "method": {"name": "r²SCAN", "program": "dft", "known_error": "In our tests on 74 crystals, 83 quadrupole couplings of various elements lay typically 10% from the measured ones, and within 25% four times in five, though small ones can be far off."}, "notes": ["The gradients are for atoms at rest. Vzz is the tensor's principal value of largest size. A site's number counts its element's sites in the structure's order.", "Spin–orbit coupling is left out, which can move the gradients at and beside Sn. In our tests it moved some heavy elements' by next to nothing, and Bi's in Bi₂Se₃ by over half."], "caution": "Some of these results are doubtful; see the notes after them.", "values": {"sites": {"Y1": {"Vzz_1e21_V_per_m2": -0.85, "asymmetry": 0.0}, "Y2": {"Vzz_1e21_V_per_m2": 1.84, "asymmetry": 0.67}, "Rh": {"Vzz_1e21_V_per_m2": 3.01, "asymmetry": 0.31, "Vzz_axis": "at 48° to its shortest bond (to Sn)"}, "Sn1": {"Vzz_1e21_V_per_m2": -1.76, "asymmetry": 0.0}, "Sn2": {"Vzz_1e21_V_per_m2": -13.6, "asymmetry": 0.0}, "Sn3": {"Vzz_1e21_V_per_m2": 9.28, "asymmetry": 0.0}, "Sn4": {"Vzz_1e21_V_per_m2": 24.0, "asymmetry": 0.89}, "Sn5": {"Vzz_1e21_V_per_m2": -15.6, "asymmetry": 0.72}, "Sn6": {"Vzz_1e21_V_per_m2": 25.2, "asymmetry": 0.24}}}, "structure": {"cell": {"a": 9.831, "c": 9.991}, "sites": [["Y", "1a", 0, 0, 0], ["Y", "6i", 0.4785, 0.5215, 0.3082], ["Rh", "6i", 0.1684, 0.8316, 0.8016], ["Sn", "1b", 0, 0, 0.5], ["Sn", "2d", "1/3", "2/3", 0.1164], ["Sn", "2d", "1/3", "2/3", 0.8236], ["Sn", "6g", 0.3517, 0, 0], ["Sn", "6i", 0.1178, 0.8822, 0.2824], ["Sn", "6i", 0.2221, 0.7779, 0.5451]], "relaxed_in": "r²SCAN", "starting_structure": "a guess, made by putting other elements into another crystal's structure, and relaxing or resizing it with learned potentials"}, "ground_state": {"method": "r²SCAN", "program": "dft", "energy_above_hull_meV_per_atom": 0, "magnetic_order": "none"}, "notes_on_the_results": {"notes": ["By Löwdin's projections, Rh's d orbitals hold 8.47 electrons, and dxy + dx²−y² − (dxz + dyz)/2 − dz² is +0.06, with z along the axis of Vzz. These counts move charge from anions to cations, so they compare only between sites with like neighbours, and to about 0.03 electron. A positive imbalance makes Vzz more positive, but uneven p orbitals, which aren't counted, often outweigh it.", "At Y1, Y2, Sn1, Sn2, Sn3, Sn4, Sn5 and Sn6, a coarser mesh of k-points may change the gradient by up to a quarter, or by 0.04 × 10²¹ V/m² where it is small.", "Where the asymmetry is near 1, Vzz's sign and axis say little."]}, "run_times": {"this_property": ["r²SCAN single point with electric field gradients, 2 runs (36 atoms): 40 s (5×5×5 k-mesh) and 79 s (144 k-points) on 16 vCPUs (Intel Xeon).", "r²SCAN single point (36 atoms, 5×5×5 k-mesh): 72 s on 16 vCPUs (Intel Xeon).", "Together these used 51 vCPU-minutes."]}}